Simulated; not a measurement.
{"material": "P-42₁m BaSe₃(001) on Pm-3m LaAlO₃(100)", "family": "junctions of semiconductors and insulators", "design": {"substrate": "LaAlO3 Pm-3m", "film": "BaSe3", "fit": 1}, "method": "One abrupt interface between two stoichiometric slabs in vacuum, at 0 K, with the film strained to the substrate. Indices are on the axes of each space group's standard setting. Each crystal was relaxed beforehand in r²SCAN+rVV10 in VASP. The learned potential PET-MAD ranked its faces and endings, and with D3 chose the arrangement, and but for magnetic metals and some other magnets set the film's thinning and inner displacements and each slab's far face, which DFT holds as they are. r²SCAN+rVV10 in our DFT code (PAW, 480 eV, dipole correction) relaxed up to 6 Å on each side of the interface, and the same atoms of each slab alone, for up to three pairs of endings. The values are those of the pair with the highest work of separation less the cost of its two cuts, which is the potential's less what the bare slabs gain in DFT. Band edges are those of the unstrained bulk crystals in HSE06, plus any spin–orbit shift from r²SCAN in VASP, lined up by the atoms' potentials in each slab's middle, and followed to the interface along any field there.", "check_against_measurements": {"summary": "The valence offsets were compared with published measurements on 103 pairs, whatever face was measured, and the conduction offsets on 40, many of them derived from measured gaps. They were 0.91 and 0.93 eV off (root mean square). Half of the valence offsets were within 0.38 eV, but 19 missed by over 1 eV, and the worst by 3.9 eV. Sorted afterwards, those with a face that is said to be made neutral by a partly filled plane, or with a warning of a field, did no better than predicting no change, and those with a gap of over 6 eV were about 1.2 eV off. The work and the dipole are unchecked. About a fifth of the library was added after this comparison: most of its magnets, ordered alloys and semimetals, every crystal of over 24 atoms, and those with Pr, Nd or a noble gas.", "properties": {"valence offset": {"bar": "missed, with a mean error in a change of 0.92 eV, against a bar of 0.35 and 1.76 for predicting no change", "least_change_taken_as_resolved": "0.95 eV"}, "conduction offset": {"bar": "missed, with a mean error in a change of 0.70 eV, against a bar of 0.35 and 1.42 for predicting no change", "least_change_taken_as_resolved": "0.95 eV"}}}, "warnings": ["Nothing tests how far the two crystals would react in time, or whether this interface could be grown. Other faces, endings or oxygen contents can give very different values."], "caution": "Some of these results are doubtful; see the notes after them.", "substrate": {"formula": "LaAlO3", "space_group": "Pm-3m", "lattice_lengths_A": [3.775, 3.775, 3.775], "face": "(100)", "cells_in_the_ending": 4, "outer_planes_before_relaxing": "La₂O₂, Al₄O₈ at 1.9 Å", "on_the_relaxed_bare_face": "each element's outermost atom lies at a depth of 0.0 Å for O, 0.2 Å for La and 1.8 Å for Al", "hse06_gap_eV": 4.87, "r2scan_rvv10_gap_without_spin_orbit_coupling_eV": 4.0, "spin_orbit_coupling_included": true, "bare_ionisation_energy_eV": 4.96, "bare_electron_affinity_eV": 0.09}, "film": {"formula": "BaSe3", "space_group": "P-42_1m", "lattice_lengths_A": [7.308, 7.308, 4.229], "face": "(001)", "cells_in_the_ending": 1, "outer_planes_before_relaxing": "Se₂, Se at 1.3 Å, Ba₂ at 2.1 Å, Se at 2.8 Å (the cut goes through a plane of Se₄, and leaves it partly filled, with Se₂)", "on_the_relaxed_bare_face": "each element's outermost atom lies at a depth of 0.0 Å for Se and 1.8 Å for Ba", "note": "The lattice lengths are the unstrained crystal's, and the bare levels the strained film's.", "hse06_gap_eV": 1.86, "r2scan_rvv10_gap_without_spin_orbit_coupling_eV": 1.33, "spin_orbit_coupling_included": true, "bare_ionisation_energy_eV": 6.34, "bare_electron_affinity_eV": 4.48}, "fit": "1 cell of BaSe₃(001) on 4 of LaAlO₃(100), with [100] along [010], in 57.0 Å² and 148 atoms; the film is strained by +3.3% and +3.3% in the plane and −1.8% along its normal", "values": {"valence_offset_eV": 1.59, "conduction_offset_eV": -1.42, "work_of_separation_J_per_m2": 1.17, "shortest_distance_across_A": 2.62, "interface_dipole_eV": 2.97, "alignment": "straddling (type I), with the lower conduction edge in BaSe₃ and the higher valence edge in BaSe₃"}, "standard_errors": {}, "definitions": {"valence_offset_eV": "The film's valence edge less the substrate's.", "conduction_offset_eV": "The film's conduction edge less the substrate's.", "work_of_separation_J_per_m2": "The energy to part the interface into two relaxed slabs, with the film still strained.", "shortest_distance_across_A": "The shortest distance between an atom of the substrate and one of the film.", "interface_dipole_eV": "How far joining raises the film's levels against the substrate's, from where a common vacuum level puts them."}, "search": ["the learned potential PET-MAD, with D3's dispersion, relaxed 48 placings of 3 pairs of endings, and has a work of separation of 0.86 J/m² for this one", "LaAlO₃(100) is made neutral by a partly filled outer plane, and ends, before relaxing and in 4 cells of its face, in La₂O₂, Al₄O₈ at 1.9 Å", "BaSe₃ ends, before relaxing and in one cell of its face, in Se₂, Se at 1.3 Å, Ba₂ at 2.1 Å, Se at 2.8 Å (the cut goes through a plane of Se₄, and leaves it partly filled, with Se₂)"], "other_endings": ["in the same DFT with LaAlO₃ ending in O, La₄O₄ at 1.9 Å, which ranks 0.16 J/m² behind: valence offset +0.61 eV, conduction offset −2.40 eV, dipole +0.74 eV and work of separation 0.82 J/m², with a bare ionisation energy of 6.21 eV for LaAlO₃ and Ba–O nearest across (its joined cell's furthest atom, of La, moved 0.86 Å)", "in the same DFT with LaAlO₃ ending in Al₄O₇, La₄O₄ at 1.9 Å, which ranks 0.31 J/m² behind: valence offset +1.75 eV, conduction offset −1.26 eV, dipole +1.02 eV and work of separation 0.68 J/m², with a bare ionisation energy of 7.07 eV for LaAlO₃ and Se–Al nearest across (its joined cell's furthest atom, of Se, moved 2.76 Å; less sure, for a rearranged joined cell)"], "bonding": "shortest distance across 2.62 Å (Ba–O, the film's atom first); contacts within 1.17 times their covalent radii and 0.7 Å of both atoms' shortest: Ba–O 10.5 per nm² at 2.62–2.89 Å, Se–La 8.8 per nm² at 3.10–3.52 Å, Ba–Al 3.5 per nm² at 3.26–3.27 Å", "structure": {"cell_A": [[7.55, 0.0, 0.0], [0.0, 7.55, 0.0], [0.0, 0.0, 60.48]], "symbols": "La O La O Al O O Al O O Al O O Al O O La O La O La O La O Al O O Al O O Al O O Al O O La O La O La O La O Al O O Al O O Al O O Al O O La O La O La O La O Al O O Al O O Al O O Al O O La O La O La O La O Al O O Al O O Al O O Al O O La O La O Se Se Se Ba Ba Se Se Se Se Se Se Ba Ba Se Se Se Se Se Se Ba Ba Se Se Se Se Se Se Ba Ba Se Se Se Se Se Se Ba Ba Se Se Se Se Se Se Ba Ba Se Se Se", "substrate_atoms": 100, "positions_from_the_learned_potential_A": [[7.21, 0.0, 7.98], [5.94, 5.66, 7.77], [7.21, 3.78, 7.98], [5.93, 1.89, 7.77], [5.51, 5.66, 9.61], [0.1, 5.66, 9.61], [5.72, 0.0, 9.75], [5.51, 1.89, 9.61], [0.1, 1.89, 9.61], [5.72, 3.78, 9.75], [1.94, 5.66, 9.79], [3.73, 5.67, 9.85], [1.81, 7.55, 9.46], [1.94, 1.89, 9.79], [3.73, 1.89, 9.85], [1.81, 3.77, 9.46], [7.52, 0.0, 11.57], [5.71, 5.66, 11.56], [7.51, 3.78, 11.57], [5.71, 1.89, 11.56], [3.81, 0.0, 11.54], [1.84, 5.66, 11.6], [3.81, 3.78, 11.54], [1.84, 1.88, 11.6], [5.66, 5.66, 13.46], [0.0, 5.66, 13.46], [5.66, 0.0, 13.46], [5.66, 1.89, 13.46], [0.0, 1.89, 13.46], [5.66, 3.77, 13.46], [1.89, 5.66, 13.46], [3.77, 5.66, 13.46], [1.89, 0.0, 13.46], [1.89, 1.89, 13.46], [3.77, 1.89, 13.46], [1.89, 3.77, 13.46], [0.0, 0.0, 15.35], [5.66, 5.66, 15.35], [0.0, 3.77, 15.35], [5.66, 1.89, 15.35], [3.77, 0.0, 15.35], [1.89, 5.66, 15.35], [3.77, 3.77, 15.35], [1.89, 1.89, 15.35], [5.66, 5.66, 17.23], [0.0, 5.66, 17.23], [5.66, 0.0, 17.23], [5.66, 1.89, 17.23], [0.0, 1.89, 17.23], [5.66, 3.77, 17.23], [1.89, 5.66, 17.23], [3.77, 5.66, 17.23], [1.89, 0.0, 17.23], [1.89, 1.89, 17.23], [3.77, 1.89, 17.23], [1.89, 3.77, 17.23], [0.0, 0.0, 19.12], [5.66, 5.66, 19.12], [0.0, 3.77, 19.12], [5.66, 1.89, 19.12], [3.77, 0.0, 19.12], [1.89, 5.66, 19.12], [3.77, 3.77, 19.12], [1.89, 1.89, 19.12], [5.66, 5.66, 20.99], [0.01, 5.58, 21.03], [5.74, 7.55, 20.95], [5.67, 1.89, 20.99], [0.01, 1.96, 21.0], [5.59, 3.77, 21.0], [1.89, 5.65, 21.01], [3.77, 5.75, 20.95], [1.82, 0.0, 21.03], [1.89, 1.9, 21.01], [3.77, 1.81, 20.97], [1.97, 3.78, 20.98], [0.02, 0.01, 22.91], [5.55, 5.71, 22.84], [0.05, 3.76, 22.96], [5.61, 1.83, 22.85], [3.75, 0.02, 22.82], [1.98, 5.61, 22.93], [3.75, 3.76, 22.94], [1.94, 1.93, 22.9], [5.72, 5.62, 24.62], [7.5, 5.76, 24.62], [5.55, 7.55, 24.86], [5.73, 1.92, 24.67], [7.53, 1.79, 24.64], [5.75, 3.77, 24.71], [1.74, 5.69, 24.86], [3.92, 5.54, 25.05], [2.04, 7.54, 24.65], [1.77, 1.86, 24.85], [3.86, 2.01, 24.88], [1.88, 3.78, 24.79], [3.74, 0.04, 26.38], [1.94, 5.76, 26.72], [3.26, 3.79, 26.68], [2.05, 1.76, 26.74], [3.54, 2.93, 52.71], [0.81, 5.68, 52.71], [2.17, 4.3, 51.33], [5.94, 4.31, 50.88], [2.17, 0.53, 50.87], [5.95, 0.54, 50.05], [7.4, 1.99, 48.83], [4.5, 6.63, 48.84], [3.61, 2.87, 48.64], [0.73, 5.75, 48.64], [2.17, 4.31, 47.37], [5.95, 4.31, 46.65], [2.18, 0.53, 46.64], [5.95, 0.53, 45.92], [7.39, 1.95, 44.62], [4.51, 6.67, 44.62], [3.59, 2.87, 44.51], [0.76, 5.75, 44.52], [2.17, 4.31, 43.21], [5.95, 4.31, 42.49], [2.18, 0.53, 42.49], [5.95, 0.53, 41.76], [7.39, 1.95, 40.46], [4.51, 6.67, 40.46], [3.59, 2.87, 40.36], [0.76, 5.75, 40.36], [2.17, 4.31, 39.06], [5.95, 4.31, 38.34], [2.18, 0.53, 38.34], [5.95, 0.53, 37.61], [7.39, 1.95, 36.31], [4.51, 6.67, 36.31], [3.59, 2.87, 36.21], [0.76, 5.75, 36.21], [2.17, 4.31, 34.91], [5.95, 4.31, 34.19], [2.18, 0.53, 34.18], [5.99, 0.58, 33.7], [7.37, 1.85, 32.21], [4.68, 6.72, 32.24], [3.51, 2.87, 32.27], [0.8, 5.63, 31.39], [1.98, 3.7, 30.65], [5.73, 4.02, 30.32], [0.65, 7.55, 28.06], [5.35, 0.46, 29.97], [5.73, 2.06, 27.83], [3.79, 6.38, 29.12]], "relaxed_positions_A": [[7.21, 0.0, 7.98], [5.94, 5.66, 7.77], [7.21, 3.78, 7.98], [5.93, 1.89, 7.77], [5.51, 5.66, 9.61], [0.1, 5.66, 9.61], [5.72, 0.0, 9.75], [5.51, 1.89, 9.61], [0.1, 1.89, 9.61], [5.72, 3.78, 9.75], [1.94, 5.66, 9.79], [3.73, 5.67, 9.85], [1.81, 7.55, 9.46], [1.94, 1.89, 9.79], [3.73, 1.89, 9.85], [1.81, 3.77, 9.46], [7.52, 0.0, 11.57], [5.71, 5.66, 11.56], [7.51, 3.78, 11.57], [5.71, 1.89, 11.56], [3.81, 0.0, 11.54], [1.84, 5.66, 11.6], [3.81, 3.78, 11.54], [1.84, 1.88, 11.6], [5.66, 5.66, 13.46], [0.0, 5.66, 13.46], [5.66, 0.0, 13.46], [5.66, 1.89, 13.46], [0.0, 1.89, 13.46], [5.66, 3.77, 13.46], [1.89, 5.66, 13.46], [3.77, 5.66, 13.46], [1.89, 0.0, 13.46], [1.89, 1.89, 13.46], [3.77, 1.89, 13.46], [1.89, 3.77, 13.46], [0.0, 0.0, 15.35], [5.66, 5.66, 15.35], [0.0, 3.77, 15.35], [5.66, 1.89, 15.35], [3.77, 0.0, 15.35], [1.89, 5.66, 15.35], [3.77, 3.77, 15.35], [1.89, 1.89, 15.35], [5.66, 5.66, 17.23], [0.0, 5.66, 17.23], [5.66, 0.0, 17.23], [5.66, 1.89, 17.23], [0.0, 1.89, 17.23], [5.66, 3.77, 17.23], [1.89, 5.66, 17.23], [3.77, 5.66, 17.23], [1.89, 0.0, 17.23], [1.89, 1.89, 17.23], [3.77, 1.89, 17.23], [1.89, 3.77, 17.23], [0.0, 0.0, 19.12], [5.66, 5.66, 19.12], [0.0, 3.77, 19.12], [5.66, 1.89, 19.12], [3.77, 0.0, 19.12], [1.89, 5.66, 19.12], [3.77, 3.77, 19.12], [1.89, 1.89, 19.12], [5.66, 5.67, 21.01], [0.0, 5.53, 21.04], [5.8, 7.55, 20.96], [5.66, 1.89, 21.01], [0.0, 2.03, 21.03], [5.53, 3.78, 21.06], [1.89, 5.65, 21.02], [3.77, 5.8, 21.0], [1.76, 0.0, 21.05], [1.88, 1.9, 21.02], [3.77, 1.75, 21.01], [2.02, 3.78, 21.0], [0.02, 0.01, 22.91], [5.61, 5.77, 22.89], [0.03, 3.77, 22.98], [5.63, 1.79, 22.89], [3.74, 0.01, 22.88], [1.93, 5.63, 22.93], [3.75, 3.77, 22.95], [1.91, 1.93, 22.93], [5.69, 5.63, 24.68], [7.5, 5.8, 24.75], [5.53, 7.55, 25.05], [5.69, 1.93, 24.7], [7.51, 1.76, 24.75], [5.72, 3.78, 24.73], [1.8, 5.66, 24.84], [3.85, 5.56, 24.93], [2.0, 7.55, 24.71], [1.81, 1.9, 24.84], [3.84, 1.99, 24.89], [1.85, 3.78, 24.78], [3.63, 0.01, 26.55], [2.01, 5.76, 26.74], [3.25, 3.8, 26.74], [2.03, 1.81, 26.73], [4.43, 2.26, 52.66], [1.7, 5.01, 52.66], [3.06, 3.63, 51.28], [6.83, 3.64, 50.82], [3.06, -0.14, 50.81], [6.83, -0.13, 50.0], [8.28, 1.32, 48.78], [5.38, 5.96, 48.79], [4.5, 2.2, 48.59], [1.62, 5.08, 48.58], [3.06, 3.64, 47.32], [6.84, 3.64, 46.59], [3.06, -0.14, 46.59], [6.84, -0.13, 45.87], [8.28, 1.28, 44.56], [5.4, 6.0, 44.56], [4.47, 2.2, 44.46], [1.65, 5.08, 44.46], [3.06, 3.64, 43.16], [6.84, 3.64, 42.44], [3.06, -0.14, 42.44], [6.84, -0.13, 41.71], [8.28, 1.28, 40.41], [5.4, 6.0, 40.41], [4.47, 2.2, 40.31], [1.65, 5.08, 40.31], [3.06, 3.64, 39.01], [6.84, 3.64, 38.29], [3.06, -0.14, 38.28], [6.84, -0.13, 37.56], [8.28, 1.28, 36.26], [5.4, 6.0, 36.26], [4.47, 2.2, 36.16], [1.65, 5.08, 36.16], [3.06, 3.64, 34.86], [6.84, 3.64, 34.13], [3.06, -0.14, 34.13], [6.79, -0.12, 33.43], [8.26, 1.23, 32.17], [5.38, 6.01, 32.07], [4.49, 2.22, 31.96], [1.68, 5.08, 32.08], [3.12, 3.77, 30.75], [6.99, 3.62, 30.29], [0.1, 7.55, 26.89], [5.11, 0.13, 29.75], [5.45, 2.04, 28.04], [5.46, 5.68, 28.31]], "largest_force_eV_per_A": 0.054}, "notes_on_the_results": {"warnings": ["LaAlO₃'s bare levels, and so the dipole, are those of its partly filled plane, and may be far from a real surface's. So may the line-up, where the crystals hardly bond.", "BaSe₃'s bare levels, and so the dipole, are those of its partly filled plane, and may be far from a real surface's. So may the line-up, where the crystals hardly bond.", "The joined cell has rearranged, moving an atom of Ba in BaSe₃ by 4.3 Å, and another search could end elsewhere.", "The crystals have begun to react or mix, and the values include that. These atoms have lost at least half of their shortest bonds to their own crystal, and are bonded to the other: 1 Ba of BaSe₃ (from Se to O)."]}, "run_times": ["structure search with the learned potential PET-MAD and D3 (148 atoms): 559 s on 16 vCPUs (AMD EPYC).", "r²SCAN+rVV10 potentials and edges of a bulk crystal in our DFT code, 2 runs (5 to 8 atoms): 4 to 6 s each on 16 vCPUs (AMD EPYC).", "HSE06 band edges of a bulk crystal in our DFT code, 2 runs (5 to 8 atoms): 5 to 23 s each on 16 vCPUs (AMD EPYC).", "r²SCAN+rVV10 relaxation of a slab in our DFT code, 8 runs (48 to 148 atoms): 39 to 1,362 s each on 16 vCPUs (AMD EPYC).", "r²SCAN+rVV10 single point of a slab in our DFT code, 7 runs (48 to 148 atoms): 62 to 427 s each on 16 vCPUs (AMD EPYC)."]}